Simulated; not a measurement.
{"formula": "Fr4HgSb2", "space_group": "R-3m", "property": "band gap", "method": {"name": "HSE06, without phonons or spin–orbit coupling, but for the values that name the coupling", "program": "dft", "known_error": "In our tests on 150 semiconductors to which it gave 1 to 4 eV, HSE06 missed the measured gap by 0.3 eV on average, and was up to about 1 eV too narrow in ionic ones."}, "notes": ["The change that spin–orbit coupling makes to the gap is from HSE06 made self-consistent with it.", "Coordinates of k are in the reciprocal axes of the conventional cell.", "The remaining notes are on the crystal's structure and ground state.", "Nearly all the compounds of Fr from which the hull is built are copies of like elements' compounds, so a missing competing phase is likelier than usual."], "structure": {"cell": {"a": 6.538, "c": 31.422}, "sites": [["Fr", "6c", 0, 0, 0.2072], ["Fr", "6c", 0, 0, 0.3737], ["Hg", "3a", 0, 0, 0], ["Sb", "6c", 0, 0, 0.0847]], "relaxed_in": "r²SCAN+rVV10", "starting_structure": "a guess, made by putting other elements into another crystal's structure, with its cell estimated from like compounds, by learned potentials and a fit to DFT's volumes"}, "values": {"band_gap_eV": 1.01, "gap_type": "indirect", "valence_top_at": "zone-boundary point k = (0.5, 0, 0.5)", "conduction_bottom_at": "Γ", "least_direct_gap_eV": 1.3, "least_direct_gap_at": "Γ", "band_gap_with_spin_orbit_eV": 0.99, "least_direct_gap_with_spin_orbit_eV": 1.08}, "ground_state": {"method": "r²SCAN+rVV10", "program": "dft", "energy_above_hull_meV_per_atom": 0, "band_gap_eV": 0.7, "band_gap_with_spin_orbit_eV": 0.69, "magnetic_order": "none"}, "run_times": {"this_property": ["HSE06 single point with band energies (7 atoms, 49 k-points, bands at 3 k-points): 29 s on 32 vCPUs (Intel Xeon).", "HSE06 single point with band energies (7 atoms, 16 k-points, bands at 1 k-point): 21 s on 16 vCPUs (Intel Xeon).", "HSE06+SOC single point with band energies (7 atoms, 16 k-points, bands at 1 k-point): 9.8 min on 32 vCPUs (Intel Xeon).", "Together these used 5.6 vCPU-hours."]}}